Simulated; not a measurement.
{"material": "Pm-3m LuPd(110) on R-3m KPrTe₂(10-14)", "family": "metals on semiconductors and insulators", "design": {"substrate": "KPrTe2", "film": "LuPd", "fit": 1}, "method": "One abrupt interface between two stoichiometric slabs in vacuum, at 0 K, with the film strained to the substrate. Indices are on the axes of each space group's standard setting. Each crystal was relaxed beforehand in r²SCAN+rVV10 in VASP. The learned potential PET-MAD ranked its faces and endings, and with D3 chose the arrangement, and but for magnetic metals and some other magnets set the film's thinning and inner displacements and each slab's far face, which DFT holds as they are. r²SCAN+rVV10 in our DFT code (PAW, 480 eV, dipole correction) relaxed up to 6 Å on each side of the interface, and the same atoms of each slab alone, for up to three pairs of endings. The values are those of the pair with the highest work of separation less the cost of its two cuts, which is the potential's less what the bare slabs gain in DFT. Band edges are those of the unstrained bulk crystals in HSE06, plus any spin–orbit shift from r²SCAN in VASP, lined up by the atoms' potentials in each slab's middle, and followed to the interface along any field there.", "check_against_measurements": {"summary": "The barriers were compared with published measurements on 249 pairs, whatever face was measured and with a pair's two barriers related by its measured gap, and were 0.45 eV off for electrons and 0.53 for holes (root mean square), with the largest misses on wide gaps. Their differences between two substrates under one metal beat predicting none, though for electrons only narrowly without the gaps of over 5 eV, but those between two metals on one substrate didn't: they were 0.44 eV off against 0.38, though 70% of those measured at 0.2 eV or more had the right sign. The works were compared with those of 62 pairs, mostly from liquid drops on ceramics or glass and then raised by 28% (the median by which the solid metals' calculated surface energies exceed their liquids' measured surface tensions), and were 0.76 J/m² too high on average, most of all on nitrides, SiC and diamond, and their differences were worse than predicting none (1.04 against 0.54 J/m²). The dipole is unchecked. Where two metals' barriers were calculated to differ by 0.65 eV or more, the measured difference was typically a third of that, so a ranking of metals is the calculation's, and may not hold in real contacts. The 25 electron barriers that were calculated at 0.6 eV or less, with 1.5 eV or more for holes, were 0.5 eV too low on average. About a fifth of the library was added after this comparison: most of its magnets, ordered alloys and semimetals, every crystal of over 24 atoms, and those with Pr, Nd or a noble gas. Eleven electron barriers with those metals, seven of them Cr's, were then 0.77 eV off, or 0.43 without Cr on BN, which was 2.2 eV too low. Three more were stopped unfinished.", "properties": {"electron barrier": {"bar": "missed, with an error in a change of substrate of 0.63 eV, against a bar of 0.40 and 1.31 for predicting no change", "least_change_taken_as_resolved": "0.65 eV"}, "hole barrier": {"bar": "missed, with an error in a change of substrate of 0.80 eV, against a bar of 0.40 and 1.71 for predicting no change", "least_change_taken_as_resolved": "0.8 eV"}}, "failed": {"a barrier's change between two metals on one substrate": "an error of 0.44 eV, against a bar of 0.40 and 0.38 for predicting no change", "work of separation": "an error in a change of 1.04 J/m², against a bar of 0.45 and 0.54 for predicting no change"}}, "known_limit": "Against measurements of liquid metals on crystals with a gap, this method's works of separation did worse than predicting no change. They are those of ideal, clean faces, and can be many times the measured ones, above all on diamond, SiC and nitrides. Where our DFT code holds a lanthanide's 4f shell in the core, it uses pslibrary's PAW files with an added f projector. That projector was set by agreement with VASP, so a repeat in VASP isn't wholly independent.", "warnings": ["The 4f electrons of Pr and Lu are held in the core, as for a trivalent atom, by pslibrary's PAW files with an added f projector that was set by agreement with VASP.", "In real KPrTe₂, 4f levels can lie inside this gap, which may then be narrower, and neither code has them.", "Nothing tests how far the two crystals would react in time, or whether this interface could be grown. Other faces, endings or oxygen contents can give very different values."], "caution": "Some of these results are doubtful; see the notes after them.", "substrate": {"formula": "KPrTe2", "space_group": "R-3m", "lattice_lengths_A": [4.626, 4.626, 24.361], "face": "(10-14)", "cells_in_the_ending": 1, "outer_planes_before_relaxing": "KPrTe₂, KPrTe₂ at 3.5 Å", "on_the_relaxed_bare_face": "each element's outermost atom lies at a depth of 0.0 Å for Te, 0.1 Å for K and 0.4 Å for Pr", "hse06_gap_eV": 1.6, "r2scan_rvv10_gap_without_spin_orbit_coupling_eV": 1.53, "spin_orbit_coupling_included": true, "bare_ionisation_energy_eV": 4.71, "bare_electron_affinity_eV": 3.11}, "film": {"formula": "LuPd", "space_group": "Pm-3m", "lattice_lengths_A": [3.395, 3.395, 3.395], "face": "(110)", "cells_in_the_ending": 1, "outer_planes_before_relaxing": "LuPd, LuPd at 2.4 Å", "on_the_relaxed_bare_face": "each element's outermost atom lies at a depth of 0.0 Å for Lu and 0.3 Å for Pd", "note": "The lattice lengths are the unstrained crystal's, and the bare levels the strained film's.", "bare_work_function_eV": 3.59}, "fit": "3 cells of LuPd(110) on 1 of KPrTe₂(10-14), with [1-10] along [1-210], in 45.0 Å² and 58 atoms; the film is strained by −3.7% and −4.6% in the plane and +4.6% along its normal", "values": {"electron_barrier_eV": 0.21, "hole_barrier_eV": 1.39, "work_of_separation_J_per_m2": 1.22, "shortest_distance_across_A": 3.03, "interface_dipole_eV": 0.27}, "standard_errors": {"electron_barrier_eV": 0.2, "hole_barrier_eV": 0.2, "interface_dipole_eV": 0.2}, "definitions": {"electron_barrier_eV": "The substrate's conduction edge less the Fermi level.", "hole_barrier_eV": "The Fermi level less the substrate's valence edge.", "work_of_separation_J_per_m2": "The energy to part the interface into two relaxed slabs, with the film still strained.", "shortest_distance_across_A": "The shortest distance between an atom of the substrate and one of the film.", "interface_dipole_eV": "How far joining raises the film's levels against the substrate's, from where a common vacuum level puts them.", "standard_errors": "Rough allowances for tied endings, a field in a slab, charge in r²SCAN's bands or a semimetal's gap on the k-mesh. They aren't statistical, and leave out the method's own error."}, "search": ["the learned potential PET-MAD, with D3's dispersion, relaxed 32 placings, and has a work of separation of 1.27 J/m² for this one", "KPrTe₂ ends, before relaxing and in one cell of its face, in KPrTe₂, KPrTe₂ at 3.5 Å", "LuPd ends, before relaxing and in one cell of its face, in LuPd, LuPd at 2.4 Å", "the potential has no spin, and was given La in place of Pr"], "other_endings": [], "bonding": "shortest distance across 3.03 Å (Lu–Te, the film's atom first); contacts within 1.17 times their covalent radii and 0.7 Å of both atoms' shortest: Lu–Te 6.7 per nm² at 3.03–3.27 Å, Pd–Pr 2.2 per nm² at 3.14 Å, Pd–K 2.2 per nm² at 3.53 Å, Lu–K 4.4 per nm² at 3.95 Å", "structure": {"cell_A": [[4.626, 0.0, 0.0], [0.0, 9.72, 0.0], [0.0, 0.0, 48.0]], "symbols": "Te K Pr Te Te K Pr Te Te K Pr Te Te K Pr Te Te K Pr Te Te K Pr Te Te K Pr Te Lu Pd Lu Pd Lu Pd Lu Pd Lu Pd Lu Pd Lu Pd Lu Pd Lu Pd Lu Pd Lu Pd Lu Pd Lu Pd Lu Pd Lu Pd", "substrate_atoms": 28, "positions_from_the_learned_potential_A": [[2.32, 8.75, 7.23], [0.01, 6.1, 7.39], [0.0, 1.12, 7.63], [2.31, 3.39, 7.55], [4.63, 1.26, 10.75], [2.31, 8.35, 10.77], [2.31, 3.52, 10.78], [4.62, 5.74, 10.91], [2.31, 3.55, 14.04], [0.0, 0.91, 14.17], [0.0, 5.77, 14.17], [2.31, 8.0, 14.31], [4.63, 5.75, 17.38], [2.31, 3.11, 17.52], [2.31, 7.97, 17.52], [0.0, 0.48, 17.65], [2.31, 7.95, 20.73], [0.0, 5.32, 20.86], [0.0, 0.46, 20.86], [2.31, 2.68, 21.0], [0.0, 0.49, 24.11], [2.32, 7.59, 24.24], [2.32, 2.74, 24.17], [0.0, 4.98, 24.5], [2.32, 2.63, 27.39], [0.01, 0.09, 27.48], [0.0, 4.88, 27.76], [2.31, 7.23, 27.89], [2.32, 9.09, 40.77], [0.01, 0.99, 40.43], [0.02, 9.09, 38.12], [2.33, 0.99, 38.31], [2.34, 9.09, 35.67], [0.03, 0.99, 35.67], [0.02, 9.11, 33.24], [2.33, 1.0, 33.04], [2.32, 9.05, 30.56], [0.01, 0.95, 30.91], [2.32, 2.62, 40.77], [0.01, 4.23, 40.43], [0.02, 2.61, 38.12], [2.33, 4.23, 38.31], [2.34, 2.61, 35.67], [0.03, 4.23, 35.67], [0.02, 2.61, 33.17], [2.33, 4.2, 33.07], [2.32, 2.61, 30.4], [0.01, 4.26, 30.83], [2.32, 5.85, 40.77], [0.01, 7.47, 40.43], [0.02, 5.85, 38.12], [2.33, 7.47, 38.31], [2.34, 5.85, 35.67], [0.03, 7.47, 35.67], [0.02, 5.83, 33.26], [2.33, 7.49, 33.11], [2.32, 5.86, 30.68], [0.01, 7.47, 31.02]], "relaxed_positions_A": [[2.32, 8.75, 7.23], [0.01, 6.1, 7.39], [0.0, 1.12, 7.63], [2.31, 3.39, 7.55], [4.63, 1.26, 10.75], [2.31, 8.35, 10.77], [2.31, 3.52, 10.78], [4.62, 5.74, 10.91], [2.31, 3.55, 14.04], [0.0, 0.91, 14.17], [0.0, 5.77, 14.17], [2.31, 8.0, 14.31], [4.63, 5.75, 17.38], [2.31, 3.11, 17.52], [2.31, 7.97, 17.52], [0.0, 0.48, 17.65], [2.31, 7.95, 20.73], [0.0, 5.32, 20.86], [0.0, 0.46, 20.86], [2.31, 2.68, 21.0], [0.0, 0.49, 24.07], [2.32, 7.56, 24.25], [2.32, 2.74, 24.19], [0.0, 4.94, 24.44], [2.32, 2.65, 27.39], [0.01, 0.08, 27.45], [0.01, 4.89, 27.71], [2.32, 7.19, 27.84], [2.31, 9.06, 40.74], [-0.01, 0.96, 40.4], [0.0, 9.06, 38.09], [2.32, 0.96, 38.28], [2.33, 9.06, 35.64], [0.01, 0.96, 35.64], [0.01, 9.07, 33.19], [2.32, 0.96, 33.0], [2.32, 9.02, 30.55], [0.01, 0.9, 30.88], [2.31, 2.58, 40.74], [-0.01, 4.2, 40.4], [0.0, 2.58, 38.09], [2.32, 4.2, 38.28], [2.33, 2.58, 35.64], [0.01, 4.2, 35.64], [0.01, 2.58, 33.11], [2.32, 4.17, 33.01], [2.32, 2.58, 30.42], [0.01, 4.26, 30.79], [2.31, 5.82, 40.74], [-0.01, 7.44, 40.4], [0.0, 5.82, 38.09], [2.32, 7.44, 38.28], [2.33, 5.82, 35.64], [0.01, 7.44, 35.64], [0.01, 5.8, 33.2], [2.32, 7.46, 33.07], [2.32, 5.82, 30.64], [0.01, 7.43, 30.96]], "largest_force_eV_per_A": 0.025}, "notes_on_the_results": {"warnings": ["The Fermi level has reached r²SCAN's own conduction band, whose carriers hold it back, so the barriers are less sure. The edges are read just behind the relaxed atoms."]}, "run_times": ["structure search with the learned potential PET-MAD and D3 (58 atoms): 95 s on 16 vCPUs (AMD EPYC).", "r²SCAN+rVV10 potentials and edges of a bulk crystal in our DFT code (4 atoms): 7 s on 16 vCPUs (Intel Xeon).", "HSE06 band edges of a bulk crystal in our DFT code (4 atoms): 36 s on 16 vCPUs (AMD EPYC).", "r²SCAN+rVV10 relaxation of a slab in our DFT code, 2 runs (30 to 58 atoms): 44 to 479 s each on 16 vCPUs (AMD EPYC).", "r²SCAN+rVV10 single point of a slab in our DFT code, 2 runs (30 to 58 atoms): 131 to 788 s each on 16 vCPUs (AMD EPYC, Intel Xeon).", "r²SCAN+rVV10 relaxation of a slab in our DFT code (28 atoms): 56 s on 16 vCPUs (AMD EPYC).", "r²SCAN+rVV10 single point of a slab in our DFT code (28 atoms): 67 s on 16 vCPUs (AMD EPYC)."]}